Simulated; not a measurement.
{"formula": "Li2HfPd2", "space_group": "I4/mmm", "property": "Bader charges", "method": {"name": "r²SCAN, with Bader's analysis of the density", "program": "our DFT code", "known_error": "In our tests on over 100 crystals, our DFT code's and VASP's mean charges of an element differed by 0.01 e in the median, and by about 0.3 e at most, in perchlorates, where our DFT code's match a calculation with all the electrons."}, "notes": ["A Bader charge is not an oxidation state: in a salt it's usually smaller, and in an alloy it also counts how the atoms share the space.", "Our own script averages the atoms' charges, and gives any maximum of the density on a bond between two like atoms of a non-metal or metalloid to those atoms.", "Electrons between the atoms, as in an electride, count as an atom's unless the density has a maximum there.", "The values leave out spin–orbit coupling."], "structure": {"cell": {"a": 3.286, "c": 15.003}, "sites": [["Li", "4e", 0, 0, 0.2026], ["Hf", "2a", 0, 0, 0], ["Pd", "4e", 0, 0, 0.3995]], "relaxed_in": "r²SCAN", "starting_structure": "a guess, made by putting other elements into another crystal's structure, and relaxing or resizing it with learned potentials"}, "values": {"mean_charges_e": {"Li": 0.85, "Hf": 1.68, "Pd": -1.69}, "mean_basin_volumes_Å3": {"Li": 3.8, "Hf": 13.5, "Pd": 30.0}}, "ground_state": {"method": "r²SCAN", "program": "our DFT code", "energy_above_hull_meV_per_atom": 0, "magnetic_order": "none"}, "run_times": {"this_property": ["Our DFT code, r²SCAN single point with Bader charges (5 atoms, 1,125 k-points): 18 s on 4 vCPUs (Intel Xeon)."]}}